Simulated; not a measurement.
{"formula": "Fr2Rb2CdSb2", "space_group": "R-3m", "property": "effective masses", "method": {"name": "r²SCAN+rVV10 without spin–orbit coupling or phonons, as the bare bands' conductivity masses, averaged over each edge's carriers at 300 K", "program": "The DFT code and BoltzTraP2 26.3.1", "known_error": "In our tests against HSE06 with spin–orbit coupling, r²SCAN's mean masses were 8% off for the electrons of 12 semiconductors and 13% off for the holes of nine, which were mostly too light."}, "notes": ["A carrier's mass is the harmonic mean over directions.", "The distance to the next band is the least at one k-point, among the states within 0.1 eV of the edge.", "Spin–orbit coupling on its heavy atoms can change the masses markedly.", "Coordinates of k are in the reciprocal axes of the conventional cell.", "The remaining notes are on the crystal's structure and ground state.", "Nearly all the compounds of Fr from which the hull is built are copies of like elements' compounds, so a missing competing phase is likelier than usual.", "Without spin–orbit coupling, a narrow gap in r²SCAN+rVV10 of a compound of Sb, Te, Hg or Tl can be too wide as well as too narrow."], "structure": {"cell": {"a": 6.332, "c": 31.985}, "sites": [["Fr", "6c", 0, 0, 0.2056], ["Rb", "6c", 0, 0, 0.3803], ["Cd", "3a", 0, 0, 0], ["Sb", "6c", 0, 0, 0.0828]], "relaxed_in": "r²SCAN+rVV10", "starting_structure": "a guess, made by putting other elements into another crystal's structure, with its cell estimated from like compounds, by learned potentials and a fit to DFT's volumes"}, "values": {"electron_mass_mₑ": 0.25, "electron_density_of_states_mass_mₑ": 0.24, "effective_density_of_conduction_states_at_300_K_per_cm3": 3e+18, "conduction_bottom_at": "Γ", "distance_to_the_next_conduction_band_eV": 1.41, "hole_mass_mₑ": 1.3, "hole_masses_by_direction_mₑ": {"in the ab plane": 1.4, "along c": 1.1}, "hole_density_of_states_mass_mₑ": 2.9, "effective_density_of_valence_states_at_300_K_per_cm3": 1.2e+20, "valence_top_at": "zone-boundary point k = (0.5, 0, 0.5)", "distance_to_the_next_valence_band_eV": 0.32}, "ground_state": {"method": "r²SCAN+rVV10", "program": "dft", "energy_above_hull_meV_per_atom": 10, "magnetic_order": "none"}, "run_times": {"this_property": ["r²SCAN+rVV10 single point with band energies, 2 runs (7 atoms, 64 k-points): 28 s (bands at 22 k-points) and 31 s (bands at 28 k-points) on 4 vCPUs (AMD EPYC).", "r²SCAN+rVV10 single point with band energies, 4 runs (7 atoms, 64 k-points): from 13 s (bands at 110 k-points) to 42 s (bands at 320 k-points) on 16 vCPUs (Intel Xeon), summing to 1.8 min.", "BoltzTraP2, band interpolation and Boltzmann transport (7 atoms, 3 bands, 297 irreducible k-points): 8 s on 4 vCPUs (AMD EPYC).", "Together these used 34 vCPU-minutes."]}}